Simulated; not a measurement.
{"title": "Cl dissolved in TiB₂, between its sites and at its vacancies", "series": ["Cl in conducting borides, oxides and phosphides, at vacancies", "Cl in conducting borides, oxides and phosphides, between the sites", "Light impurities in TiB₂, at B vacancies", "Light impurities in TiB₂, at Ti vacancies", "Light impurities in TiB₂, between the sites"], "method": "Plane-wave PAW DFT in VASP 6.6.1, in a neutral periodic cell of the ideal crystal, of fixed size, with no spin–orbit coupling. The supercells have no spin, though PBEsol tested the guest's main structures for a moment. The learned potentials PET-OMat-S 1.0 and PET-MAD-S 1.6 proposed structures and shaped the optimiser's steps, and give none of the values. r²SCAN relaxed them with quicker settings: a coarse 2×2×2 k-mesh, a smearing of 0.2 eV, a cutoff of 400 eV, and softer PAW datasets, some with fewer semicore shells. Those also gave the guest's force constants, by central differences with the host held still. Its final energies are single points at 500 eV, with the recommended or harder datasets, on a 5×5×5 mesh in the coarse mesh's density (Harris's energy), extrapolated from a smearing of 0.1 eV to none. For those each structure was given any symmetry that it had within 0.1 Å, and stretched to those datasets' lattice, which was relaxed at 800 eV. r²SCAN+rVV10, PBEsol and RPBE gave single points at those structures on the coarse mesh, stretched to each one's own lattice (for r²SCAN+rVV10 only to first order, by the pressure), and take r²SCAN's correction for the mesh and its force constants. Each relaxed its own gases and elements.", "search": "Each potential relaxed the guest from starts all over the crystal and within 2.8 Å of each vacancy, and shook the lowest forms. Forms with a neighbour of another element in the vacancy, and the guest at that neighbour's site, were also sought. r²SCAN screened the unlike low ones by single points, and relaxed the likeliest. A lower form can be missed, and the guest meets no other defect or guest. Twenty random cases were searched again, harder and from another seed but with the same potentials. They gave no lower interstitial, and one trap that was 0.04 eV lower. ", "definitions": "A solution energy is that of putting one guest atom in the crystal, in the lowest form found, and is positive where that costs energy. It's static unless it has the zero-point energies, of the guest and the gas alone. At a vacancy the guest may take the empty site or lie beside it, and the removed atom joins its own pure element (α-rhombohedral B; hexagonal close-packed Ti), so those energies are lower in a crystal that is poor in that element, and the sites are not for one equilibrium. A binding energy is that gained when an interstitial guest meets a vacancy that is already there. A solubility is the guests per host atom in equilibrium with 1 bar of each named gas, for an ideal gas and guests that don't meet. Above about −2 it only says how far the guest's activity must fall for the solution to be dilute, and any compound that the guest forms with the host would cap it. Values at a temperature count the guest's own harmonic vibrations and its equivalent places, but not the host's vibrations, expansion, melting or changes of phase, which can be worth a decade or two. A relaxation volume is the defect's swelling of the crystal at a fixed shape: the rise in the cell's pressure times its volume, over the bulk modulus for an even scaling of the perfect crystal. A free crystal's can differ much where the crystal is anisotropic or its atoms shift under pressure, and a small one even in sign. The strain energy is roughly what the even swelling would release, and hasn't been taken off.", "known_errors": "We found no sound measurement for this sort of guest and host, so these values are unchecked. In tests, a still finer mesh moved solution and binding energies by up to 0.07 eV (6%) in eight cases, harder datasets at 600 eV by up to 0.04 eV (1%) in six, and a self-consistent density moved five solution energies by up to 0.03 eV (1%). Seventeen metals' vacancies were within 3% of a second program's. The fine mesh's own correction can be 0.6 eV (20 to 60%), so the other methods, which borrow it, aren't wholly independent. The cell's size wasn't tested. Relaxation volumes come from the coarse mesh, and were up to 12% off for five interstitials, and probably about 20% for copper's vacancy, though one doubtful test gave 50%.", "host": {"name": "TiB₂", "structure": "AlB₂ type", "space_group": "P6/mmm (191)", "r²SCAN lattice constants, Å": [3.027, 3.027, 3.228], "r²SCAN bulk modulus, under a uniform stretch with no relaxation, GPa": 262, "supercell": "192 sites, about 12 Å or more from their images", "formation energy, eV per atom": {"r²SCAN": -1.12, "r²SCAN+rVV10": -1.13, "PBEsol": -1.12, "RPBE": -1.03}, "r²SCAN mean Bader charges, e": {"Ti": 1.51, "B": -0.75}}, "forms": {"as an interstitial": {"solution energy, eV": {"from Cl₂ gas": {"static": {"r²SCAN": 12.04, "r²SCAN+rVV10": 11.88, "PBEsol": 11.47, "RPBE": 11.83}, "with zero-point energies": {"r²SCAN": 12.12, "r²SCAN+rVV10": 11.96, "PBEsol": 11.55, "RPBE": 11.91}}, "from HCl, leaving H₂": {"static": {"r²SCAN": 13.02, "r²SCAN+rVV10": 12.85, "PBEsol": 12.4, "RPBE": 12.73}, "with zero-point energies": {"r²SCAN": 13.06, "r²SCAN+rVV10": 12.9, "PBEsol": 12.45, "RPBE": 12.79}}}, "agreement": "r²SCAN, r²SCAN+rVV10, PBEsol and RPBE put the static solution energy from Cl₂ gas from 11.47 to 12.04 eV, a spread of 5% of r²SCAN's value.", "log₁₀ of the solubility in this form": {"under Cl₂": {"100 °C": {"r²SCAN": -168.6, "r²SCAN+rVV10": -166.4, "PBEsol": -160.8, "RPBE": -165.7}, "400 °C": {"r²SCAN": -95.8, "r²SCAN+rVV10": -94.6, "PBEsol": -91.5, "RPBE": -94.2}, "800 °C": {"r²SCAN": -62.0, "r²SCAN+rVV10": -61.3, "PBEsol": -59.3, "RPBE": -61.0}}, "under HCl and H₂": {"100 °C": {"r²SCAN": -181.9, "r²SCAN+rVV10": -179.6, "PBEsol": -173.6, "RPBE": -178.1}, "400 °C": {"r²SCAN": -103.4, "r²SCAN+rVV10": -102.1, "PBEsol": -98.8, "RPBE": -101.3}, "800 °C": {"r²SCAN": -66.9, "r²SCAN+rVV10": -66.1, "PBEsol": -64.0, "RPBE": -65.6}}}, "r²SCAN's lowest form": {"form": "The guest lies 1.24 Å from the nearest site, which is one of B.", "guest's nearest atoms' distances, Å": {"B": [1.71], "Ti": [2.11, 2.11, 2.11]}, "guest's Bader charge, e": -1.11, "guest's Bader volume, Å³": 12.1, "quanta of the guest's vibrations, meV": [62, 66, 66], "relaxation volume, Å³": 21.8, "strain energy of the fixed cell, eV": 0.24, "atoms around the guest (x y z from it, Å)": "B 0.00 0.00 1.71; Ti -1.78 -1.03 -0.46; Ti 1.78 -1.03 -0.46; Ti 0.00 2.06 -0.46; B 0.00 0.00 -2.24; B -1.60 0.92 1.45; B 1.60 0.92 1.45; B 0.00 -1.85 1.45; B -1.53 0.88 -2.05; B 1.53 0.88 -2.05; B 0.00 -1.77 -2.05; B 3.04 0.00 1.27; B -3.04 0.00 1.27; B -1.52 2.64 1.27; B 1.52 2.64 1.27; B 1.52 -2.63 1.27; B -1.52 -2.63 1.27; Ti -1.56 -0.90 2.92; Ti 1.56 -0.90 2.92; Ti 0.00 1.80 2.92"}}, "at the B vacancy": {"lone vacancy's formation energy, eV": {"r²SCAN": 3.24, "r²SCAN+rVV10": 3.29, "PBEsol": 3.38, "RPBE": 3.1}, "solution energy, with the making of the vacancy, eV": {"from Cl₂ gas": {"static": {"r²SCAN": 8.85, "r²SCAN+rVV10": 8.68, "PBEsol": 8.14, "RPBE": 8.89}, "with zero-point energies": {"r²SCAN": 8.89, "r²SCAN+rVV10": 8.71, "PBEsol": 8.18, "RPBE": 8.93}}, "from HCl, leaving H₂": {"static": {"r²SCAN": 9.83, "r²SCAN+rVV10": 9.64, "PBEsol": 9.08, "RPBE": 9.8}, "with zero-point energies": {"r²SCAN": 9.84, "r²SCAN+rVV10": 9.65, "PBEsol": 9.08, "RPBE": 9.81}}}, "binding energy, eV": {"static": {"r²SCAN": 6.43, "r²SCAN+rVV10": 6.49, "PBEsol": 6.71, "RPBE": 6.04}, "with zero-point energies": {"r²SCAN": 6.47, "r²SCAN+rVV10": 6.54, "PBEsol": 6.75, "RPBE": 6.08}}, "agreement": "r²SCAN, r²SCAN+rVV10, PBEsol and RPBE put the static binding energy from 6.04 to 6.71 eV, a spread of 10% of r²SCAN's value.", "log₁₀ of the vacancies per host atom that would trap half of the guests": {"100 °C": {"r²SCAN": -87.6, "r²SCAN+rVV10": -88.4, "PBEsol": -91.4, "RPBE": -82.3}, "400 °C": {"r²SCAN": -48.8, "r²SCAN+rVV10": -49.3, "PBEsol": -50.9, "RPBE": -45.9}, "800 °C": {"r²SCAN": -30.8, "r²SCAN+rVV10": -31.1, "PBEsol": -32.1, "RPBE": -29.0}}, "in r²SCAN": {"form": "The guest is on a site of B, 0.0 Å from its centre.", "guest's nearest atoms' distances, Å": {"B": [2.02, 2.02, 2.02], "Ti": [2.42, 2.42, 2.42, 2.42, 2.42, 2.42]}, "guest's Bader charge, e": -1.23, "guest's Bader volume, Å³": 13.7, "quanta of the guest's vibrations, meV": [35, 38, 38], "relaxation volume, Å³": 9.2, "strain energy of the fixed cell, eV": 0.04, "atoms around the guest (x y z from it, Å)": "B -1.75 1.01 0.00; B 1.75 1.01 0.00; B 0.00 -2.02 0.00; Ti -1.55 -0.89 -1.62; Ti 1.55 -0.89 -1.62; Ti 0.00 1.79 -1.62; Ti -1.55 -0.89 1.62; Ti 1.55 -0.89 1.62; Ti 0.00 1.79 1.62; B 3.07 -0.01 0.00; B -3.07 -0.01 0.00; B -1.53 2.67 0.00; B 1.53 2.67 0.00; B 1.55 -2.65 0.00; B -1.55 -2.65 0.00; B 0.00 0.00 3.24; B 0.00 0.00 -3.24"}}, "at the Ti vacancy": {"lone vacancy's formation energy, eV": {"r²SCAN": 5.18, "r²SCAN+rVV10": 5.31, "PBEsol": 5.62, "RPBE": 4.94}, "solution energy, with the making of the vacancy, eV": {"from Cl₂ gas": {"static": {"r²SCAN": 10.46, "r²SCAN+rVV10": 10.33, "PBEsol": 10.04, "RPBE": 10.23}, "with zero-point energies": {"r²SCAN": 10.5, "r²SCAN+rVV10": 10.36, "PBEsol": 10.08, "RPBE": 10.27}}, "from HCl, leaving H₂": {"static": {"r²SCAN": 11.44, "r²SCAN+rVV10": 11.3, "PBEsol": 10.98, "RPBE": 11.14}, "with zero-point energies": {"r²SCAN": 11.44, "r²SCAN+rVV10": 11.3, "PBEsol": 10.98, "RPBE": 11.15}}}, "binding energy, eV": {"static": {"r²SCAN": 6.76, "r²SCAN+rVV10": 6.86, "PBEsol": 7.05, "RPBE": 6.54}, "with zero-point energies": {"r²SCAN": 6.8, "r²SCAN+rVV10": 6.91, "PBEsol": 7.09, "RPBE": 6.58}}, "agreement": "r²SCAN, r²SCAN+rVV10, PBEsol and RPBE put the static binding energy from 6.54 to 7.05 eV, a spread of 8% of r²SCAN's value.", "log₁₀ of the vacancies per host atom that would trap half of the guests": {"100 °C": {"r²SCAN": -92.9, "r²SCAN+rVV10": -94.3, "PBEsol": -96.8, "RPBE": -89.9}, "400 °C": {"r²SCAN": -52.1, "r²SCAN+rVV10": -52.9, "PBEsol": -54.3, "RPBE": -50.5}, "800 °C": {"r²SCAN": -33.2, "r²SCAN+rVV10": -33.7, "PBEsol": -34.6, "RPBE": -32.2}}, "in r²SCAN": {"form": "The guest lies 0.88 Å from the nearest site, which is one of Ti. Site with no atom of its own within 0.7 Å: Ti (0.9 Å from the guest).", "guest's nearest atoms' distances, Å": {"B": [2.03, 2.03, 2.36, 2.36, 2.36, 2.36], "Ti": [2.33, 2.33]}, "guest's Bader charge, e": -0.6, "guest's Bader volume, Å³": 13.3, "quanta of the guest's vibrations, meV": [29, 32, 42], "relaxation volume, Å³": 7.7, "strain energy of the fixed cell, eV": 0.03, "atoms around the guest (x y z from it, Å)": "B 0.00 -0.87 1.83; B 0.00 -0.87 -1.83; Ti 1.54 -1.75 0.00; Ti -1.54 -1.75 0.00; B 1.57 0.03 1.76; B -1.57 0.03 1.76; B 1.57 0.03 -1.76; B -1.57 0.03 -1.76; B 1.52 1.75 1.64; B -1.52 1.75 1.64; B 1.52 1.75 -1.64; B -1.52 1.75 -1.64; B 0.00 2.61 1.62; B 0.00 2.61 -1.62; B 0.00 -2.61 1.64; B 0.00 -2.61 -1.64; Ti 3.05 0.89 0.00; Ti -3.05 0.89 0.00; Ti 0.00 0.90 3.27; Ti 0.00 0.90 -3.27"}}}, "run_times": ["a perfect crystal, relaxed in r²SCAN in VASP, 4 runs (2 to 12 atoms): 85 to 417 s each on 32 vCPUs (AMD EPYC, Intel Xeon).", "a perfect crystal, relaxed in PBEsol in VASP, 3 runs (2 to 12 atoms): 95 to 209 s each on 32 vCPUs (AMD EPYC, Intel Xeon).", "a perfect crystal, relaxed in RPBE in VASP, 3 runs (2 to 12 atoms): 65 to 324 s each on 32 vCPUs (AMD EPYC, Intel Xeon).", "a perfect crystal, relaxed in r²SCAN+rVV10 in VASP, 3 runs (2 to 12 atoms): 88 to 400 s each on 32 vCPUs (AMD EPYC, Intel Xeon).", "a reference gas, relaxed in r²SCAN in VASP, with its vibrations, 3 runs (2 atoms): 197 to 272 s each on 16 vCPUs (AMD EPYC).", "a reference gas, relaxed in PBEsol in VASP, with its vibrations, 3 runs (2 atoms): 118 to 195 s each on 16 vCPUs (AMD EPYC).", "a reference gas, relaxed in RPBE in VASP, with its vibrations, 3 runs (2 atoms): 90 to 118 s each on 16 vCPUs (AMD EPYC).", "a reference gas, relaxed in r²SCAN+rVV10 in VASP, with its vibrations, 3 runs (2 atoms): 550 to 918 s each on 16 vCPUs (AMD EPYC).", "single points in r²SCAN and r²SCAN+rVV10 in VASP, with Bader charges by critic2, and r²SCAN's levels on the fine mesh, 8 runs (191 to 193 atoms): 3,736 to 7,820 s each on 32 vCPUs (AMD EPYC, Intel Xeon).", "a PBEsol single point in VASP, on the coarse mesh, 8 runs (191 to 193 atoms): 849 to 1,395 s each on 16 vCPUs (AMD EPYC, Intel Xeon).", "a RPBE single point in VASP, on the coarse mesh, 8 runs (191 to 193 atoms): 818 to 1,599 s each on 16 vCPUs (AMD EPYC, Intel Xeon).", "a search for forms and paths with the learned potential PET-OMat-S 1.0, which only proposes structures (193 atoms): 836 s on 8 vCPUs (Intel Xeon).", "a search for forms and paths with the learned potential PET-MAD-S 1.6, which only proposes structures (193 atoms): 1,110 s on 8 vCPUs (Intel Xeon).", "the choice of the next runs, with any further paths from the learned potential PET-OMat-S 1.0, 11 runs: 2 to 739 s each on 4 vCPUs (AMD EPYC, Intel Xeon).", "a r²SCAN single point in VASP, to screen a proposed structure, 32 runs (193 atoms): 684 to 1,600 s each on 16 vCPUs (AMD EPYC, Intel Xeon).", "a r²SCAN relaxation in VASP, with the guest's force constants, 6 runs (192 to 193 atoms): 2,031 to 5,026 s each on 32 vCPUs (AMD EPYC, Intel Xeon).", "a r²SCAN search for a saddle in VASP, with the guest's force constants and a descent to its ends, 6 runs (193 atoms): 3,107 to 11,569 s each on 32 vCPUs (AMD EPYC, Intel Xeon).", "a r²SCAN search for a saddle in VASP, from an elastic band, with the guest's force constants and a descent to its ends (193 atoms): 16,833 s on 32 vCPUs (AMD EPYC).", "PBEsol single points in VASP, with and without spin, 4 runs (192 to 193 atoms): 2,029 to 2,663 s each on 16 vCPUs (AMD EPYC).", "a search for single sites' forms with the learned potential PET-MAD-S 1.6, which only proposes structures, 2 runs (191 atoms): 894 to 1,036 s each on 4 vCPUs (AMD EPYC).", "a search for single sites' forms with the learned potential PET-OMat-S 1.0, which only proposes structures, 2 runs (191 atoms): 666 to 718 s each on 4 vCPUs (AMD EPYC).", "a r²SCAN relaxation in VASP, 2 runs (191 atoms): 921 to 1,035 s each on 32 vCPUs (AMD EPYC, Intel Xeon).", "a search for the guest's forms at a vacancy with the learned potential PET-OMat-S 1.0, which only proposes structures, 4 runs (192 atoms): 194 to 375 s each on 8 vCPUs (AMD EPYC, Intel Xeon).", "a search for the guest's forms at a vacancy with the learned potential PET-MAD-S 1.6, which only proposes structures, 2 runs (192 atoms): 316 to 359 s each on 8 vCPUs (AMD EPYC, Intel Xeon)."]}